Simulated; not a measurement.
{"film": "amorphous Ga–Zn oxide (Ga:Zn = 1:2)", "defect": "one F in place of an O", "series": "F atoms in place of O in amorphous Ga–Zn oxide (Ga:Zn = 1:2), from site to site", "method": "Plane-wave PAW DFT in our DFT code, at the one k-point (¼, ¼, ¼) and at the film's own fixed lattice. r²SCAN found the structures, with the middle of a smooth cutoff at 330 eV in the searches and then at 540 eV. HSE06, DD-PBE0 and HISS are single points at those structures, at 510 eV. DD-PBE0 has 1/ε∞ = 0.302 of exact exchange, by the film's calculated ε∞, and HISS is a double range-separated hybrid. An even number of electrons was relaxed without spin, and then tested for a lower magnetic state in r²SCAN, but not in the hybrids. \"HSE06, relaxed\" is no single point, but has each structure converged again in HSE06. At each charge DFT relaxed starting structures about the site. Where a first round of those gave a form of the wanted sort, with an even number of electrons, a learned potential proposed more. The lowest form of that sort was taken, which needn't be the lowest in the cell. Where hops were searched, it then settled, step by step, into any lower minimum that it reaches with its charge kept, either over less than 0.2 eV or, if that minimum is no hop away, by a way no higher than its lowest hop. The film wasn't annealed about it. At +1 it's the ion F⁻ at the chosen O's site, or within 2.5 Å of it. At −1, r²SCAN searched for a form that traps two further electrons on metals, of which one lies within 4.2 Å of that site or of the ion. Where there is none, or the level (+1/−1) lies over the conduction edge, it's a shallow donor as far as this search shows, and any such trap is at most metastable. Its starts had the ion at or beside its site, so that form and level are for an ion that has had no time to diffuse away. Parting into a neutral vacancy and a distant ion is often lower, and is estimated apart, where both were calculated. That adds the vacancy's formation energy to that of the added ion that is its cell's lowest in r²SCAN, with no interaction or barrier. Charge 0 wasn't searched, since all three traps of one electron that we tested gave it to the band in a larger cell. A hop moves the defect by over 1.5 Å, or changes which anions are bonded to each other. It keeps its charge all the way, and in r²SCAN has a barrier back of at least 0.15 eV. Ways on which the charge leaves for a band weren't aimed at, and don't count. A move of under 2.5 Å counts only if the ion both loses a metal and gains one. Changing places with an O was hardly searched. A hop may only cross the void that it's in, and leaving that can take several times as much, so the lowest doesn't show how mobile it is. Its hops were aimed at places between the film's atoms. Most leave its own site vacant, though an O may move in. Those by way of a second vacancy, which may be far lower, weren't searched. A hop's barrier is r²SCAN's highest saddle over the start, with no zero-point energy or correction for images. Where it has several, those within 0.1 eV of that one were tested too, and some lower ones, as where its prefactor is large. Its rate adds the waiting time over any of them that lengthens the wait by a quarter or more in some method. An untested one may still be the slowest. A rate is along that one way, and counts no time in any minimum but the start. A hop's end may fall further. A single hop may be undone, so these aren't the activation energies of diffusion. Climbing-image nudged elastic bands (NEBs) ran towards the likeliest neighbouring minima. A saddle was sought at each hump, and any that converged was relaxed down both sides, until saddles, or NEBs with no hump, joined the two ends, or a few rounds had run. The lowest hops found are given, with each sort of end in turn. Rates are from harmonic transition-state theory with quantum modes and no thermal expansion, times Skodje and Truhlar's tunnelling factor for a parabolic barrier. A prefactor is one saddle's rate divided by exp(−barrier/kT), so it includes the zero-point energy, which the barrier leaves out. Every method's rate has r²SCAN's prefactor, in which any other mode within 15 cm⁻¹ of zero counts as 15. The modes are the whole cell's, at the lower cutoff. Structures and charges are r²SCAN's. A way that was still unjoined after a few rounds of NEBs was dropped, unless those put it under every joined hop, in which case more were run. In, Ga and Zn count as bonded to O, F or N within 2.65, 2.35 and 2.5 Å, and to Cl within 0.35 more. Two anions are bonded within 2.1 Å, or 2.3 with Cl. A metal's count of O leaves out an added O₂. Its bond to O is broken or made if it passes that length by 0.15 Å on both sides.", "film's_making": "The film is modelled by 7 cubic, periodic and stoichiometric cells of 156 atoms, with no surface and no hydrogen of their own. A learned potential cooled each from a melt, at 30 K/ps from 1,900 to 700 K, at no pressure. Most compositions were cooled more slowly, but those like this one then tend to crystallise. 1 more of this film's cells was dropped for beginning to crystallise. r²SCAN relaxed the cells to zero pressure, though a cube keeps a shear stress of about 1 GPa, and aged them: it put a vacancy (neutral, and +2) or a proton at each O, or a hydride beside each metal atom, relaxed, undid that and relaxed again, and kept any form that was over 0.04 eV lower with no O–O or metal–metal bond. A wider search can still find lower ones. A sputtered or ALD film isn't made so, and its structure may differ.", "known_errors": "At 14 sites of seven such defects in two compositions, r²SCAN's search was repeated with about twice the starts and paths. Two, of F and Cl in an O's place, found lower starts and hadn't ended. Of the others' 14 lowest barriers, eight stayed within 0.05 eV, and six fell, by 3 to 23%, so a lower hop is often missed. Converged again in cells four times as large, in r²SCAN at the lower cutoff, 13 barriers moved by 0.06 eV (root mean square; 4% of their mean), and one of them by about 20%. Another, which moves 26 atoms, didn't converge there. At the same structures, 94 r²SCAN barriers, none of them O₂'s, differed in VASP by 0.05 eV (root mean square; 4% of their mean), and the oxide ion's by 9%. Against the RPA at the same structures, 131 barriers of F, Cl, N₂ and the oxide ion differed by 8% in r²SCAN, 4% in HSE06, 5% in DD-PBE0 and 14% in HISS (root mean squares, over their mean of 1.3 eV). These defects' prefactors weren't tested, and nor was the harmonic approximation.", "lab_check": "We know of no measured barrier or rate that is surely this defect's, so these values are unchecked.", "cell": {"atoms": "Ga24 Zn48 O84", "side_Å": 12.67, "film's_density_g/cm³": 5.14}, "site": "cell 5, site 113 (GaZn2), an O that was chosen at random, apart from its cell's others", "charges": [{"charge": "+1", "start": {"it_is": "a fluoride ion", "its_anions": [{"atom": "F", "its_metals_(and_how_many_O_each_has)": "Ga at 1.84 Å (3 O), Zn at 2.13 Å (3 O), Zn at 2.15 Å (3 O)", "Bader_charge_e": -0.78}]}, "search": "18 relaxations at neighbouring places, 14 NEBs and 14 saddles, some of which may be the same", "hops": [{"hop": "F moves to another place", "its_move_Å": 2.34, "its_metals": {"kept": "Zn", "lost": "GaZn", "gained": "GaZn"}, "from_its_site_at_the_start_and_the_end_Å": [0.1, 2.3], "an_O_ends_within_1_Å_of_where_it_was": true, "saddles_on_the_way": 1, "film's_change": {"furthest_move": "O by 2.46 Å", "move_over_0.5_Å": "1 O, 1 F, 1 Ga and 2 Zn", "bonds_broken": "1 Ga–O and 3 Zn–O", "bonds_made": "2 Ga–O and 5 Zn–O"}, "saddle": {"its_unstable_mode_moves_most": "Ga", "its_anions": [{"atom": "F", "its_metals_(and_how_many_O_each_has)": "Zn at 2.02 Å (4 O), Ga at 2.04 Å (4 O), Zn at 2.32 Å (4 O)", "Bader_charge_e": -0.8}], "moving_O's_metals": "Ga at 1.81 Å (4 O), Zn at 2.02 Å (5 O), Zn at 2.23 Å (4 O)", "atoms_within_3.5_Å_of_the_moving_O_xyz": "O 0.00 0.00 0.00; Ga -0.69 -0.57 -1.57; Zn 1.21 1.57 -0.38; Zn -1.31 1.43 1.09; Ga 0.91 -0.31 2.23; F -2.43 -0.19 0.65; O 2.13 0.64 1.32; O 0.04 2.81 0.55; O -0.59 0.54 2.84; O 2.58 0.63 -1.45; Zn 2.98 -0.67 0.00; O -2.26 -1.62 -1.36; O -1.64 0.74 -2.56; O 0.41 -1.50 -2.73", "imaginary_wavenumber_cm⁻¹": 82}, "end": {"it_is": "a fluoride ion", "its_anions": [{"atom": "F", "its_metals_(and_how_many_O_each_has)": "Zn at 2.12 Å (4 O), Zn at 2.22 Å (4 O), Ga at 2.23 Å (4 O)", "Bader_charge_e": -0.81}]}, "end_over_the_start_eV": {"r²SCAN": 1.4, "HSE06": 1.5, "DD-PBE0": 1.55, "HISS": 1.75, "HSE06, relaxed": 1.5}, "barrier_eV": {"r²SCAN": 2.16, "HSE06": 2.3, "DD-PBE0": 2.37, "HISS": 2.58, "HSE06, relaxed": 2.3}, "barrier's_range_across_methods": {"eV": 0.42, "percent_of_their_mean": 18}, "zero-point_change_eV": -0.09, "rates": {"100 °C": {"prefactor_THz": 980.0, "log10_of_the_rate_per_second": {"r²SCAN": -14.2, "HSE06": -16.0, "DD-PBE0": -17.0, "HISS": -19.8, "HSE06, relaxed": -16.1}, "range_in_decades": 5.6}, "250 °C": {"prefactor_THz": 720.0, "log10_of_the_rate_per_second": {"r²SCAN": -6.0, "HSE06": -7.3, "DD-PBE0": -7.9, "HISS": -10.0, "HSE06, relaxed": -7.3}, "range_in_decades": 4.0}, "400 °C": {"prefactor_THz": 630.0, "log10_of_the_rate_per_second": {"r²SCAN": -1.4, "HSE06": -2.4, "DD-PBE0": -2.9, "HISS": -4.5, "HSE06, relaxed": -2.4}, "range_in_decades": 3.1}}}], "barriers_of_the_other_hops_that_were_found,_in_r²SCAN_at_the_lower_cutoff_eV": [2.29, 2.31, 2.44, 2.75, 2.8, 2.84, 3.24, 3.61], "notes": ["r²SCAN's search also met a minimum 0.26 eV under the start, with the defect 3.0 Å away and 2 of the atoms moved by over 0.5 Å."]}], "note_on_the_runs": "A run of rough relaxations has up to four, with the time of all and the steps of the longest.", "run_times": ["rough r²SCAN relaxations of a search, in our DFT code, 5 runs (156 atoms): 583 to 975 s each on 4 vCPUs (Intel Xeon).", "rough r²SCAN bands, with their saddles and descents, in our DFT code, 14 runs (156 atoms): 211 to 2,672 s each on 4 vCPUs (AMD EPYC, AMD EPYC 9755, Intel Xeon).", "r²SCAN saddle search and single point, in our DFT code (156 atoms): 201 s on 8 vCPUs (AMD EPYC).", "single points in HSE06, DD-PBE0, HISS, with the search for lower states, in our DFT code, 2 runs (156 atoms): 37 to 56 s each on one H100.", "HSE06 saddle search and single point, in our DFT code (156 atoms): 23 s on one H100.", "r²SCAN relaxation and single point, in our DFT code (156 atoms): 314 s on 8 vCPUs (Intel Xeon).", "HSE06 relaxation and single point, in our DFT code (156 atoms): 30 s on one H100.", "the whole cell's rough r²SCAN force constants, by finite differences, in our DFT code, 2 runs (156 atoms): 11,233 to 16,472 s each on 4 vCPUs (AMD EPYC, Intel Xeon)."]}